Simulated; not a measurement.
{"property": "local vibrational modes of a defect", "host": "Hf₀.₅Zr₀.₅O₂ in hafnia's polar orthorhombic form, with Hf and Zr in alternate (001) planes", "formula": "HfZrO4", "defect": "Si on a site of Hf paired with Sr on a site of Hf", "symbol": "Si_Hf–Sr_Hf", "charge": "-2", "space_group_of_the_host": "Pc", "series": ["Local modes of Si on a site of Hf paired with another defect, in Hf₀.₅Zr₀.₅O₂ in hafnia's polar orthorhombic form, with Hf and Zr in alternate (001) planes", "Local modes of Si_Hf–Sr_Hf in Hf₀.₅Zr₀.₅O₂ in hafnia's polar orthorhombic form, with Hf and Zr in alternate (001) planes, by charge", "Local modes of Si_Hf–Sr_Hf(-2) across hosts"], "method": "Every value is calculated by DFT, and not measured, in the plane-wave PAW program VASP 6.6.1, and is in the meta-GGA r²SCAN unless it's under another method's name. The cell has 96 sites, on the lattice of r²SCAN in our DFT code, with one mean-value k-point, a cutoff of 500 eV and the PAW files Hf_sv_GW, O_GW_new, Si, Sr_sv_GW and Zr_sv_GW. Its charge has a uniform background, and its forces no correction for that. Each run began with a rough one in PBEsol, from neutral atoms, whose mismatch in charge can set off a BRMIX warning there. The form and spin that it starts from were the lowest at this charge in HSE06, in a search of many sites, shapes and spins in our DFT code, on an earlier build, in which this charge is stable for some Fermi levels. That leaves out states whose carrier spreads into the host's bands. Such a search misses a lower form in about 4% of cases. r²SCAN relaxed that start, and moved the light atom (Si#1) by ±0.02 Å along three axes. The other force constants began as the perfect supercell's in r²SCAN, with guessed springs for new bonds. Those that a local mode needs were then calculated, by further moves along it, until at least 95% of it lay along calculated moves. That analysis is by our own code. To compare methods, the screened hybrid HSE06 and the GGAs PBEsol and RPBE were each set to relax the defect in that cell, and to move it there along the highest of those modes, up to three (only the highest of a degenerate set), allowing for a small change in their shape. All keep that one lattice. Each method's own would change its values. There is no dispersion term, spin–orbit coupling, temperature or zero-point expansion of the lattice.", "lab_check": "For modes of heavier atoms, r²SCAN passed a check against 45 measured lines in semiconductors, with none in an oxide. It found no mode for one. Its harmonic values of the rest were 2.0% off on average and 9% at worst, and its changes between defects in one host were 8% off, with the right sign in 269 of the 270 that were over 3%. HSE06 was about 2% off, and PBEsol and RPBE 3 to 4% too low. Over both H and heavier atoms, 45 isotope shifts were 4.6% off. Most of the measured lines were read in abstracts, reviews and tables, and no mode in a gap of the host's bands was among them.", "known_error": "In 95 defects in oxides, nitrides and other crystals with wide gaps, a cell of about twice this size changed local modes by 0.5% on average and 2.6% at most, but for one that relaxed otherwise. A 2×2×2 k-mesh changed those of about 120 defects by 0.2% on average and 3% at most. Harder PAW files at 950 eV changed 115 defects' modes by 0.5% on average and 7% at most. Moving every atom changed three defects' by at most 0.2%. A mode near a band's edge can count as local in one cell and not in another, and one can be missed if it's weakly localised, above all in a gap, or if it lies mostly on a displaced neighbour. Under 1,000 cm⁻¹ HSE06's values, which come from its forces, are now and then rough. ", "definitions": "A local mode here lies outside the perfect crystal's phonon bands (over 1% above their top, or in a gap and 2.5% clear of them), and has at least 30% of its kinetic energy on the light atoms and their neighbours. The defect's other atoms may have modes of their own, which are given apart, and only where they were calculated and lie over 2% above the bands. The point group is that of the atoms within about 3 Å of the defect, to 0.05 Å. Modes that it makes degenerate are given as one, at their mean, since the cell's shape and its k-points can split them, and can lower the point group too. Wavenumbers are harmonic unless they're called anharmonic, and are for each element's commonest isotope. Whether a mode shows in infrared absorption or Raman scattering isn't calculated. A light atom's force constants and own wavenumbers are with every other atom held, along its three principal axes, and aren't lines of a spectrum. Its quartiles are those of the wavenumbers among which its kinetic energy along that axis is shared once all atoms move. Inside the host's bands these are rough, since they rest mostly on the perfect crystal's force constants, and are no sharp lines. A small v is a vacancy.", "structure_in_r²SCAN": {"shape": "One Sr lies on a 7-fold site of Hf, with 8 O at 2.35 to 3.00 Å. One Si lies 0.57 Å from a 7-fold site of Hf, with 4 O at 1.66 to 1.71 Å. Those two atoms are 3.31 Å apart.", "point_group": "C1", "atoms_Å": {"Si#1": "0.000 0.000 0.000", "O#2": "1.354 -0.009 -0.954", "O#3": "-0.797 -1.202 -0.817", "O#4": "0.611 -0.637 1.420", "O#5": "-1.053 1.163 0.676", "Sr#6": "2.555 -2.067 -0.361"}, "largest_force_left_eV/Å": 0.009}, "electrons_in_r²SCAN": {"net_spin_μB": 0, "least_gap_within_one_spin_at_the_k_point_eV": 4.41, "energies_of_other_net_spins_above_it_unrelaxed_eV": {"2 μB": 4.49}}, "top_of_the_host's_phonon_bands_in_r²SCAN": "784 cm⁻¹, from the force constants of a perfect cell of 144 sites. Those lack the long-range field of the longest longitudinal optical waves, which may lie higher, or in a gap. Without that field a gap among the optical bands can also close, and a mode in it then isn't listed.", "local_modes": [{"r²SCAN_wavenumber_cm⁻¹": 885, "degeneracy": 1, "lies": "13% above the host's phonon bands", "shares_of_its_kinetic_energy": {"O#3": 0.43, "O#2": 0.26, "Si#1": 0.22}, "moves_for_a_longest_of_1": {"Si#1": "-0.09 0.31 0.44", "O#2": "0.60 0.14 -0.48", "O#3": "-0.63 -0.69 -0.37", "O#4": "-0.04 -0.06 0.06", "O#5": "0.07 -0.08 -0.05"}, "changes_of_bonds_with_those_moves": {"Si#1–O#2": 1.1, "Si#1–O#3": 1.38, "Si#1–O#4": -0.16, "Si#1–O#5": -0.56}, "isotopes_in_r²SCAN": [{"change": "³⁰Si in place of ²⁸Si at Si#1", "wavenumber_cm⁻¹": 879, "shift_cm⁻¹": -6.2}], "by_method_cm⁻¹": {"r²SCAN": 885, "HSE06": 891, "PBEsol": 847, "RPBE": 854}, "methods'_range_as_%_of_their_mean": 5.1}, {"r²SCAN_wavenumber_cm⁻¹": 841, "degeneracy": 1, "lies": "7% above the host's phonon bands", "shares_of_its_kinetic_energy": {"Si#1": 0.29, "O#2": 0.29, "O#3": 0.17, "O#4": 0.09}, "moves_for_a_longest_of_1": {"Si#1": "-0.74 -0.16 -0.08", "O#2": "0.75 0.15 -0.65", "O#3": "0.45 0.52 0.30", "O#4": "0.19 -0.23 0.47", "O#5": "0.12 -0.03 -0.04"}, "changes_of_bonds_with_those_moves": {"Si#1–O#2": 1.54, "Si#1–O#3": -1.25, "Si#1–O#4": 0.83, "Si#1–O#5": -0.43}, "isotopes_in_r²SCAN": [{"change": "³⁰Si in place of ²⁸Si at Si#1", "wavenumber_cm⁻¹": 833, "shift_cm⁻¹": -8.1}], "by_method_cm⁻¹": {"r²SCAN": 841, "HSE06": 848, "PBEsol": 806, "RPBE": 810}, "methods'_range_as_%_of_their_mean": 5.1}, {"r²SCAN_wavenumber_cm⁻¹": 820, "degeneracy": 1, "lies": "5% above the host's phonon bands, but so near them that the longest longitudinal optical waves, which the cell lacks, may reach it", "motion": "It mainly stretches O#4–Si#1.", "shares_of_its_kinetic_energy": {"O#4": 0.54, "Si#1": 0.24, "O#3": 0.06, "O#5": 0.03}, "moves_for_a_longest_of_1": {"Si#1": "0.05 0.20 -0.46", "O#2": "-0.09 -0.02 0.09", "O#3": "-0.21 -0.24 -0.07", "O#4": "0.30 -0.49 0.82", "O#5": "-0.16 0.15 0.10"}, "changes_of_bonds_with_those_moves": {"Si#1–O#2": -0.43, "Si#1–O#3": 0.26, "Si#1–O#4": 1.44, "Si#1–O#5": 0.32}, "isotopes_in_r²SCAN": [{"change": "³⁰Si in place of ²⁸Si at Si#1", "wavenumber_cm⁻¹": 814, "shift_cm⁻¹": -6.8}, {"change": "¹⁸O in place of ¹⁶O at O#4", "wavenumber_cm⁻¹": 795, "shift_cm⁻¹": -25.6}], "by_method_cm⁻¹": {"r²SCAN": 820, "HSE06": 831, "PBEsol": 792, "RPBE": 794}, "methods'_range_as_%_of_their_mean": 4.8}], "light_atoms_in_r²SCAN": [{"atom": "Si#1", "neighbours_Å": {"O#2": 1.656, "O#3": 1.657, "O#4": 1.672, "O#5": 1.708}, "principal_axes": [{"axis": "-0.52 0.34 0.78", "force_constant_eV/Å²": 40.3, "own_wavenumber_cm⁻¹": 626, "quartiles_cm⁻¹": [360, 570, 820]}, {"axis": "0.84 0.06 0.53", "force_constant_eV/Å²": 34.1, "own_wavenumber_cm⁻¹": 576, "quartiles_cm⁻¹": [280, 500, 840]}, {"axis": "-0.13 -0.94 0.32", "force_constant_eV/Å²": 29.0, "own_wavenumber_cm⁻¹": 531, "quartiles_cm⁻¹": [300, 440, 700]}]}], "bonds_by_method_Å": {"mean from Si#1 to O#2, O#3, O#4 and O#5": {"r²SCAN": 1.673, "HSE06": 1.67, "PBEsol": 1.69, "RPBE": 1.691}}, "host_crystal": {"primitive_cell_Å": ["0.0000 5.0511 0.0000", "-0.0077 0.0000 5.0781", "5.2654 0.0000 -0.0080"], "supercell_matrices": {"96 sites": [[0, 0, 2], [1, 2, 0], [-2, 0, 1]]}}, "run_times": ["r²SCAN relaxation, force constants and local modes, in VASP, in the small cell (96 atoms): 4,908 s on 16 vCPUs (Intel Xeon).", "HSE06 relaxation and displacements, in VASP, in the small cell (96 atoms): 14,151 s on 32 vCPUs (AMD EPYC).", "PBEsol relaxation and displacements, in VASP, in the small cell (96 atoms): 1,671 s on 16 vCPUs (Intel Xeon).", "RPBE relaxation and displacements, in VASP, in the small cell (96 atoms): 2,617 s on 16 vCPUs (Intel Xeon).", "r²SCAN single point at another spin, in VASP, in the small cell (96 atoms): 396 s on 16 vCPUs (AMD EPYC)."]}